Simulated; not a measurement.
{"property": "local vibrational modes of a defect", "host": "wurtzite AlN", "formula": "AlN", "defect": "Ti on a site of Al paired with an interstitial H", "symbol": "Ti_Al–H_i", "charge": "0", "space_group_of_the_host": "P6_3mc", "series": ["Local modes of an interstitial H paired with another defect, in wurtzite AlN", "Local modes of Ti_Al–H_i in wurtzite AlN, by charge", "Local modes of Ti_Al–H_i(0) across hosts"], "method": "Every value is calculated by DFT, and not measured, in the plane-wave PAW program VASP 6.6.1, and is in the meta-GGA r²SCAN unless it's under another method's name. The cell has 72 sites, on the lattice of r²SCAN in our DFT code, with one mean-value k-point, a cutoff of 500 eV and the PAW files Al, H_GW, N_GW_new and Ti_sv_GW. Each run began with a rough one in PBEsol. The form and spin that it starts from were the lowest at this charge in HSE06, in a search of many sites, shapes and spins in our DFT code, on an earlier build, in which this charge is stable for some Fermi levels. That leaves out states whose carrier spreads into the host's bands. Such a search misses a lower form in about 4% of cases. r²SCAN relaxed that start, and moved the light atom (H#1) by ±0.02 Å along three axes. The other force constants began as the perfect supercell's in r²SCAN, with guessed springs for new bonds. Those that a local mode needs were then calculated, by further moves along it, until at least 95% of it lay along calculated moves. That analysis is by our own code. To compare methods, the screened hybrid HSE06 and the GGAs PBEsol and RPBE were each set to relax the defect in that cell, and to move it there along the highest of those modes, up to three (only the highest of a degenerate set), allowing for a small change in their shape. All keep that one lattice. Each method's own would change its values. There is no dispersion term, spin–orbit coupling, temperature or zero-point expansion of the lattice.", "lab_check": "For modes of H, r²SCAN passed a check against 43 measured lines, mostly stretches, in Si, Ge, III–V and II–VI compounds and oxides. Taking the anharmonic fundamental where one is given, it was 3.3% off on average and 12% at worst, and its changes between defects in one host were 15% off, with the right sign in all 61 that were over 3%. Ten of those stretches have only a harmonic value, which was 5% too high on average. With the same anharmonic shifts, HSE06 was about 4% off (mostly too high), PBEsol 6% (mostly too low) and RPBE 3%. Over both H and heavier atoms, 45 isotope shifts were 4.6% off. Most of the measured lines were read in abstracts, reviews and tables, and no mode in a gap of the host's bands was among them.", "known_error": "In 95 defects in oxides, nitrides and other crystals with wide gaps, a cell of about twice this size changed local modes by 0.5% on average and 2.6% at most, but for one that relaxed otherwise. A 2×2×2 k-mesh changed those of about 120 defects by 0.2% on average and 3% at most. Harder PAW files at 950 eV changed 115 defects' modes by 0.5% on average and 7% at most. Moving every atom changed three defects' by at most 0.2%. A mode near a band's edge can count as local in one cell and not in another, and one can be missed if it's weakly localised, above all in a gap, or if it lies mostly on a displaced neighbour. Under 1,000 cm⁻¹ HSE06's values, which come from its forces, are now and then rough. ", "definitions": "A local mode here lies outside the perfect crystal's phonon bands (over 1% above their top, or in a gap and 2.5% clear of them), and has at least 30% of its kinetic energy on the light atoms and their neighbours. The defect's other atoms may have modes of their own, which are given apart, and only where they were calculated and lie over 2% above the bands. The point group is that of the atoms within about 3 Å of the defect, to 0.05 Å. Modes that it makes degenerate are given as one, at their mean, since the cell's shape and its k-points can split them, and can lower the point group too. Wavenumbers are harmonic unless they're called anharmonic, and are for each element's commonest isotope. Whether a mode shows in infrared absorption or Raman scattering isn't calculated. A light atom's force constants and own wavenumbers are with every other atom held, along its three principal axes, and aren't lines of a spectrum. Its quartiles are those of the wavenumbers among which its kinetic energy along that axis is shared once all atoms move. Inside the host's bands these are rough, since they rest mostly on the perfect crystal's force constants, and are no sharp lines. A small v is a vacancy.", "structure_in_r²SCAN": {"shape": "One Ti lies on a 4-fold site of Al, with 1 H at 1.72 Å and 4 N at 1.94 to 2.04 Å. One H lies between the sites, with 1 Ti at 1.72 Å and 2 Al at 1.83 Å. Those two atoms are 1.72 Å apart.", "point_group": "Cs", "atoms_Å": {"H#1": "0.000 0.000 0.000", "Ti#2": "-0.003 1.605 -0.613", "Al#3": "1.476 -0.923 -0.565", "Al#4": "-1.477 -0.926 -0.567"}, "largest_force_left_eV/Å": 0.004}, "electrons_in_r²SCAN": {"net_spin_μB": 0, "least_gap_within_one_spin_at_the_k_point_eV": 3.08, "energies_of_other_net_spins_above_it_unrelaxed_eV": {"2 μB": 2.99}}, "top_of_the_host's_phonon_bands_in_r²SCAN": "898 cm⁻¹, from the force constants of a perfect cell of 160 sites. Those lack the long-range field of the longest longitudinal optical waves, which may lie higher, or in a gap. Without that field a gap among the optical bands can also close, and a mode in it then isn't listed.", "local_modes": [{"r²SCAN_wavenumber_cm⁻¹": 1831, "degeneracy": 1, "lies": "104% above the host's phonon bands", "motion": "It mainly stretches Ti#2–H#1.", "shares_of_its_kinetic_energy": {"H#1": 0.98}, "moves_for_a_longest_of_1": {"H#1": "0.00 -0.96 0.28"}, "changes_of_bonds_with_those_moves": {"H#1–Ti#2": 1.01, "H#1–Al#3": -0.4, "H#1–Al#4": -0.4}, "direction_of_H#1's_move": "74° from the c axis", "isotopes_in_r²SCAN": [{"change": "D in place of H at H#1", "wavenumber_cm⁻¹": 1309, "shift_cm⁻¹": -521.3, "ratio_of_H's_to_D's": 1.398}], "by_method_cm⁻¹": {"r²SCAN": 1831, "HSE06": 1838, "PBEsol": 1764, "RPBE": 1776}, "methods'_range_as_%_of_their_mean": 4.1}, {"r²SCAN_wavenumber_cm⁻¹": 1457, "degeneracy": 1, "lies": "62% above the host's phonon bands", "shares_of_its_kinetic_energy": {"H#1": 0.96}, "moves_for_a_longest_of_1": {"H#1": "-1.00 0.00 0.01"}, "changes_of_bonds_with_those_moves": {"H#1–Al#3": 0.82, "H#1–Al#4": -0.8}, "direction_of_H#1's_move": "89° from the c axis", "isotopes_in_r²SCAN": [{"change": "D in place of H at H#1", "wavenumber_cm⁻¹": 1053, "shift_cm⁻¹": -403.8, "ratio_of_H's_to_D's": 1.383}], "by_method_cm⁻¹": {"r²SCAN": 1457, "HSE06": 1445, "PBEsol": 1409, "RPBE": 1425}, "methods'_range_as_%_of_their_mean": 3.4}, {"r²SCAN_wavenumber_cm⁻¹": 1260, "degeneracy": 1, "lies": "40% above the host's phonon bands", "shares_of_its_kinetic_energy": {"H#1": 0.94}, "moves_for_a_longest_of_1": {"H#1": "0.01 0.28 0.96"}, "changes_of_bonds_with_those_moves": {"H#1–Al#3": 0.43, "H#1–Al#4": 0.45}, "direction_of_H#1's_move": "16° from the c axis", "isotopes_in_r²SCAN": [{"change": "D in place of H at H#1", "wavenumber_cm⁻¹": 928, "shift_cm⁻¹": -331.8, "ratio_of_H's_to_D's": 1.357}], "by_method_cm⁻¹": {"r²SCAN": 1260, "HSE06": 1251, "PBEsol": 1226, "RPBE": 1240}, "methods'_range_as_%_of_their_mean": 2.8}], "light_atoms_in_r²SCAN": [{"atom": "H#1", "neighbours_Å": {"Ti#2": 1.719, "Al#3": 1.83, "Al#4": 1.833}, "principal_axes": [{"axis": "0.00 -0.96 0.28", "force_constant_eV/Å²": 12.2, "own_wavenumber_cm⁻¹": 1814, "quartiles_cm⁻¹": [1830, 1830, 1830]}, {"axis": "1.00 0.00 -0.01", "force_constant_eV/Å²": 7.64, "own_wavenumber_cm⁻¹": 1435, "quartiles_cm⁻¹": [1460, 1460, 1460]}, {"axis": "0.01 0.28 0.96", "force_constant_eV/Å²": 5.63, "own_wavenumber_cm⁻¹": 1233, "quartiles_cm⁻¹": [1260, 1260, 1260]}], "harmonic_zero_point_energy_saved_by_D_meV": 81}], "bonds_by_method_Å": {"H#1–Ti#2": {"r²SCAN": 1.719, "HSE06": 1.713, "PBEsol": 1.732, "RPBE": 1.732}}, "host_crystal": {"primitive_cell_Å": ["3.1071 0.0000 0.0000", "-1.5536 2.6908 0.0000", "0.0000 0.0000 4.9789"], "supercell_matrices": {"72 sites": [[-3, -1, -1], [3, 1, -1], [0, -3, 1]]}}, "run_times": ["r²SCAN relaxation, force constants and local modes, in VASP, in the small cell (73 atoms): 668 s on 16 vCPUs (AMD EPYC).", "HSE06 relaxation and displacements, in VASP, in the small cell (73 atoms): 1,370 s on 16 vCPUs (Intel Xeon).", "PBEsol relaxation and displacements, in VASP, in the small cell (73 atoms): 154 s on 16 vCPUs (Intel Xeon).", "RPBE relaxation and displacements, in VASP, in the small cell (73 atoms): 200 s on 16 vCPUs (AMD EPYC).", "r²SCAN single point at another spin, in VASP, in the small cell (73 atoms): 149 s on 16 vCPUs (Intel Xeon)."]}